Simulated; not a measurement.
{"material": "Fm-3m NaCl(110) on Pnma Bi₂S₃(100)", "family": "junctions of semiconductors and insulators", "design": {"substrate": "Bi2S3", "film": "NaCl", "fit": 1}, "method": "One abrupt interface between two stoichiometric slabs in vacuum, at 0 K, with the film strained to the substrate. Indices are on the axes of each space group's standard setting. Each crystal was relaxed beforehand in r²SCAN+rVV10 in VASP. The learned potential PET-MAD ranked its faces and endings, and with D3 chose the arrangement, and but for magnetic metals and some other magnets set the film's thinning and inner displacements and each slab's far face, which DFT holds as they are. r²SCAN+rVV10 in our DFT code (PAW, 480 eV, dipole correction) relaxed up to 6 Å on each side of the interface, and the same atoms of each slab alone, for up to three pairs of endings. The values are those of the pair with the highest work of separation less the cost of its two cuts, which is the potential's less what the bare slabs gain in DFT. Band edges are those of the unstrained bulk crystals in HSE06, plus any spin–orbit shift, lined up by the atoms' potentials in each slab's middle, and followed to the interface along any field there. The spin–orbit shifts of Bi₂S₃ are HSE06's own, on that build. They're how far the whole zone's edges move, against the mean potential, when the coupling is turned on.", "check_against_measurements": {"summary": "The valence offsets were compared with published measurements on 103 pairs, whatever face was measured, and the conduction offsets on 40, many of them derived from measured gaps. They were 0.91 and 0.93 eV off (root mean square). Half of the valence offsets were within 0.38 eV, but 19 missed by over 1 eV, and the worst by 3.9 eV. Sorted afterwards, those with a face that is said to be made neutral by a partly filled plane, or with a warning of a field, did no better than predicting no change, and those with a gap of over 6 eV were about 1.2 eV off. The work and the dipole are unchecked. About a fifth of the library was added after this comparison: most of its magnets, ordered alloys and semimetals, every crystal of over 24 atoms, and those with Pr, Nd or a noble gas.", "properties": {"valence offset": {"bar": "missed, with a mean error in a change of 0.92 eV, against a bar of 0.35 and 1.76 for predicting no change", "least_change_taken_as_resolved": "0.95 eV"}, "conduction offset": {"bar": "missed, with a mean error in a change of 0.70 eV, against a bar of 0.35 and 1.42 for predicting no change", "least_change_taken_as_resolved": "0.95 eV"}}}, "known_limit": "Our DFT code often warns that a k-mesh, which is shifted off Γ, lacks the crystal's symmetry. For 107 bulk crystals with that warning, the HSE06 gaps were within 0.1 eV of VASP's. Its effect on the slabs is untested.", "warnings": ["Nothing tests how far the two crystals would react in time, or whether this interface could be grown. Other faces, endings or oxygen contents can give very different values."], "caution": "Some of these results are doubtful; see the notes after them.", "substrate": {"formula": "Bi2S3", "space_group": "Pnma", "lattice_lengths_A": [11.379, 3.986, 11.102], "face": "(100)", "cells_in_the_ending": 1, "outer_planes_before_relaxing": "S, Bi at 0.6 Å, S at 1.0 Å, S at 1.9 Å", "on_the_relaxed_bare_face": "each element's outermost atom lies at a depth of 0.0 Å for S and 0.8 Å for Bi", "hse06_gap_eV": 1.47, "r2scan_rvv10_gap_without_spin_orbit_coupling_eV": 1.64, "spin_orbit_coupling_included": true, "bare_ionisation_energy_eV": 6.13, "bare_electron_affinity_eV": 4.66}, "film": {"formula": "NaCl", "space_group": "Fm-3m", "lattice_lengths_A": [5.551, 5.551, 5.551], "face": "(110)", "cells_in_the_ending": 1, "outer_planes_before_relaxing": "NaCl, NaCl at 2.0 Å", "on_the_relaxed_bare_face": "each element's outermost atom lies at a depth of 0.0 Å for Cl and 0.2 Å for Na", "note": "The lattice lengths are the unstrained crystal's, and the bare levels the strained film's.", "hse06_gap_eV": 6.69, "r2scan_rvv10_gap_without_spin_orbit_coupling_eV": 6.02, "spin_orbit_coupling_included": false, "bare_ionisation_energy_eV": 7.76, "bare_electron_affinity_eV": 1.07}, "fit": "2 cells of NaCl(110) on 1 of Bi₂S₃(100), with [1-10] along [010], in 44.3 Å² and 80 atoms; the film is strained by +1.6% and +0.0% in the plane and −0.7% along its normal", "values": {"valence_offset_eV": -1.69, "conduction_offset_eV": 3.53, "work_of_separation_J_per_m2": 0.33, "shortest_distance_across_A": 3.05, "interface_dipole_eV": -0.06, "alignment": "straddling (type I), with the lower conduction edge in Bi₂S₃ and the higher valence edge in Bi₂S₃"}, "standard_errors": {}, "definitions": {"valence_offset_eV": "The film's valence edge less the substrate's.", "conduction_offset_eV": "The film's conduction edge less the substrate's.", "work_of_separation_J_per_m2": "The energy to part the interface into two relaxed slabs, with the film still strained.", "shortest_distance_across_A": "The shortest distance between an atom of the substrate and one of the film.", "interface_dipole_eV": "How far joining raises the film's levels against the substrate's, from where a common vacuum level puts them."}, "search": ["the learned potential PET-MAD, with D3's dispersion, relaxed 32 placings, and has a work of separation of 0.35 J/m² for this one", "Bi₂S₃ ends, before relaxing and in one cell of its face, in S, Bi at 0.6 Å, S at 1.0 Å, S at 1.9 Å", "NaCl ends, before relaxing and in one cell of its face, in NaCl, NaCl at 2.0 Å"], "other_endings": [], "bonding": "shortest distance across 3.05 Å (Cl–Bi, the film's atom first); contacts within 1.17 times their covalent radii and 0.7 Å of both atoms' shortest: Na–S 4.5 per nm² at 3.05–3.07 Å", "structure": {"cell_A": [[3.986, 0.0, 0.0], [0.0, 11.102, 0.0], [0.0, 0.0, 56.0]], "symbols": "S Bi S S Bi Bi S S Bi S S Bi S S Bi Bi S S Bi S S Bi S S Bi Bi S S Bi S S Bi S S Bi Bi S S Bi S Na Cl Na Cl Na Cl Na Cl Na Cl Na Cl Na Cl Na Cl Na Cl Na Cl Na Cl Na Cl Na Cl Na Cl Na Cl Na Cl Na Cl Na Cl Na Cl Na Cl", "substrate_atoms": 40, "positions_from_the_learned_potential_A": [[0.99, 2.11, 7.0], [2.98, 0.49, 7.76], [2.98, 5.05, 7.96], [0.99, 9.66, 8.98], [0.99, 3.84, 9.18], [2.98, 7.55, 9.75], [2.98, 1.47, 10.11], [0.99, 6.19, 10.93], [0.99, 10.81, 11.34], [2.98, 9.01, 11.98], [1.0, 3.41, 12.8], [2.99, 5.19, 13.41], [2.99, 0.63, 13.85], [1.0, 6.98, 14.68], [1.0, 1.94, 15.07], [2.99, 9.17, 15.4], [2.99, 4.12, 15.79], [1.0, 10.47, 16.62], [1.0, 5.91, 17.06], [2.99, 7.69, 17.67], [1.0, 2.14, 18.49], [2.99, 0.36, 19.1], [2.99, 4.92, 19.54], [1.0, 9.67, 20.37], [1.0, 3.62, 20.76], [2.99, 7.49, 21.09], [2.99, 1.43, 21.48], [1.0, 6.18, 22.31], [1.0, 10.74, 22.75], [2.99, 8.96, 23.36], [1.05, 3.48, 24.2], [3.06, 5.3, 24.84], [3.03, 0.67, 25.21], [1.04, 7.04, 26.04], [1.04, 2.0, 26.41], [3.03, 9.36, 26.88], [3.04, 4.12, 27.22], [1.04, 10.57, 28.12], [1.04, 5.98, 28.42], [3.03, 7.7, 29.13], [3.0, 10.99, 48.79], [3.01, 2.66, 49.0], [1.02, 2.66, 47.1], [1.01, 10.99, 47.01], [3.0, 10.99, 45.04], [3.01, 2.66, 45.09], [1.01, 2.66, 43.13], [1.01, 10.99, 43.13], [3.01, 10.99, 41.18], [3.01, 2.66, 41.18], [1.01, 2.66, 39.23], [1.01, 10.99, 39.23], [3.01, 10.99, 37.28], [3.01, 2.66, 37.28], [1.01, 2.67, 35.38], [1.01, 10.98, 35.36], [3.01, 10.98, 33.39], [3.0, 2.7, 33.45], [1.01, 2.58, 31.67], [1.01, 11.08, 31.58], [3.0, 5.44, 48.79], [3.01, 8.21, 49.0], [1.02, 8.21, 47.1], [1.01, 5.44, 47.01], [3.0, 5.44, 45.04], [3.01, 8.21, 45.09], [1.01, 8.21, 43.13], [1.01, 5.44, 43.13], [3.01, 5.44, 41.18], [3.01, 8.21, 41.18], [1.01, 8.21, 39.23], [1.01, 5.44, 39.23], [3.01, 5.44, 37.28], [3.01, 8.21, 37.28], [1.02, 8.21, 35.3], [1.01, 5.45, 35.3], [3.01, 5.46, 33.32], [3.01, 8.19, 33.28], [1.02, 8.43, 31.34], [1.02, 5.27, 31.37]], "relaxed_positions_A": [[0.99, 2.11, 7.0], [2.98, 0.49, 7.76], [2.98, 5.05, 7.96], [0.99, 9.66, 8.98], [0.99, 3.84, 9.18], [2.98, 7.55, 9.75], [2.98, 1.47, 10.11], [0.99, 6.19, 10.93], [0.99, 10.81, 11.34], [2.98, 9.01, 11.98], [1.0, 3.41, 12.8], [2.99, 5.19, 13.41], [2.99, 0.63, 13.85], [1.0, 6.98, 14.68], [1.0, 1.94, 15.07], [2.99, 9.17, 15.4], [2.99, 4.12, 15.79], [1.0, 10.47, 16.62], [1.0, 5.91, 17.06], [2.99, 7.69, 17.67], [1.0, 2.14, 18.49], [2.99, 0.36, 19.1], [2.99, 4.92, 19.54], [1.0, 9.67, 20.37], [1.0, 3.62, 20.76], [2.99, 7.49, 21.09], [2.99, 1.43, 21.48], [1.0, 6.18, 22.31], [1.0, 10.74, 22.75], [2.99, 8.96, 23.36], [1.04, 3.48, 24.18], [3.05, 5.3, 24.84], [3.03, 0.65, 25.19], [1.04, 7.04, 26.02], [1.04, 1.99, 26.37], [3.03, 9.37, 26.9], [3.03, 4.12, 27.22], [1.04, 10.59, 28.11], [1.04, 5.99, 28.4], [3.03, 7.71, 29.13], [3.0, 11.0, 48.82], [3.01, 2.67, 49.02], [1.02, 2.67, 47.13], [1.01, 11.0, 47.03], [3.0, 11.0, 45.07], [3.01, 2.67, 45.12], [1.01, 2.67, 43.15], [1.01, 10.99, 43.15], [3.01, 10.99, 41.2], [3.01, 2.67, 41.2], [1.01, 2.67, 39.25], [1.01, 10.99, 39.25], [3.01, 10.99, 37.3], [3.01, 2.67, 37.3], [1.01, 2.67, 35.4], [1.01, 10.99, 35.38], [3.01, 10.98, 33.39], [3.01, 2.71, 33.46], [1.01, 2.59, 31.68], [1.01, 11.09, 31.58], [3.0, 5.45, 48.82], [3.01, 8.22, 49.02], [1.02, 8.22, 47.13], [1.01, 5.44, 47.03], [3.0, 5.44, 45.07], [3.01, 8.22, 45.12], [1.01, 8.22, 43.15], [1.01, 5.44, 43.15], [3.01, 5.44, 41.2], [3.01, 8.22, 41.2], [1.01, 8.22, 39.25], [1.01, 5.44, 39.25], [3.01, 5.44, 37.3], [3.01, 8.22, 37.3], [1.01, 8.22, 35.31], [1.01, 5.45, 35.32], [3.01, 5.47, 33.32], [3.01, 8.2, 33.29], [1.02, 8.42, 31.34], [1.02, 5.28, 31.37]], "largest_force_eV_per_A": 0.01}, "notes_on_the_results": {"warnings": ["The comparison with measurements had no search of the whole zone, and took every spin–orbit shift from r²SCAN, so it doesn't test how the edges of Bi₂S₃ are found here."]}, "run_times": ["structure search with the learned potential PET-MAD and D3 (80 atoms): 306 s on 16 vCPUs (AMD EPYC).", "r²SCAN+rVV10 potentials and edges of a bulk crystal in our DFT code, 2 runs (2 to 20 atoms): 4 to 10 s each on 16 vCPUs (AMD EPYC, Intel Xeon).", "HSE06 band edges of a bulk crystal in our DFT code (20 atoms): 10 s on 60 vCPUs (AMD EPYC).", "HSE06 band edges of a bulk crystal in our DFT code (2 atoms): 5 s on 16 vCPUs (Intel Xeon).", "r²SCAN+rVV10 relaxation of a slab in our DFT code, 3 runs (40 to 80 atoms): 30 to 112 s each on 16 vCPUs (AMD EPYC, Intel Xeon).", "r²SCAN+rVV10 single point of a slab in our DFT code, 3 runs (40 to 80 atoms): 18 to 65 s each on 16 vCPUs (AMD EPYC, Intel Xeon).", "HSE06 band edges of Bi₂S₃, at listed points and over the zone, in our DFT code (20 atoms): 26 s on 16 vCPUs (AMD EPYC).", "HSE06 band edges of Bi₂S₃ over the zone, without and with spin–orbit coupling, each started from r²SCAN, in our DFT code (20 atoms): 191 s on 16 vCPUs (Intel Xeon).", "HSE06 band edges of NaCl, at listed points and over the zone, in our DFT code (2 atoms): 6 s on 16 vCPUs (AMD EPYC)."]}